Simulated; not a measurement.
{"formula": "TaPd5Ag2", "space_group": "I4/mmm", "property": "plasma frequency and Fermi velocity", "method": {"name": "r²SCAN", "program": "The DFT code and BoltzTraP2 26.3.1", "known_error": "In our tests on 28 metals, its plasma frequencies missed the measured ones by 13% in the median and were mostly too high, most of all in the magnets Fe and FeSn, at 1.7 and 2.6 times the measured."}, "notes": ["BoltzTraP2 interpolated the bands from 387 irreducible k-points. The sums over the Fermi surface are at 300 K, without spin–orbit coupling. The plasma frequency is Drude's, unscreened. All electrons are taken to have one mean free path λ, which isn't calculated. Correlations that make electrons heavier are left out."], "values": {"plasma_frequency_eV": 3.67, "rms_fermi_velocity_1e5_m_per_s": 4.94, "resistivity_times_mean_free_path_1e-16_ohm_m2": 20.8, "lowest_plasma_frequency_eV": 3.54, "highest_plasma_frequency_eV": 3.73, "resistivity_times_mean_free_path_along_best_axis_1e-16_ohm_m2": 19.5, "resistivity_times_mean_free_path_along_worst_axis_1e-16_ohm_m2": 24.0}, "structure": {"cell": {"a": 3.995, "c": 15.693}, "sites": [["Ta", "2a", 0, 0, 0], ["Pd", "2b", 0, 0, 0.5], ["Pd", "8g", 0, 0.5, 0.1183], ["Ag", "4e", 0, 0, 0.2532]], "relaxed_in": "r²SCAN", "starting_structure": "a guess, made by putting other elements into another crystal's structure, and relaxing or resizing it with learned potentials"}, "ground_state": {"method": "r²SCAN", "program": "dft", "energy_above_hull_meV_per_atom": 0, "magnetic_order": "none"}, "notes_on_the_results": {"notes": ["The plasma frequency is 3.73 eV in the ab plane and 3.54 along c, with a root mean square of 3.67. On their own k-mesh, these sums have 0.33 states per eV and atom at the Fermi level.", "The resistivity times λ is 19.5 × 10⁻¹⁶ Ω m² in the ab plane and 24.0 along c, with a harmonic mean of 20.8."]}, "run_times": {"this_property": ["r²SCAN single point with band energies, 2 runs (8 atoms, 400 k-points): 13 s (bands at 65 k-points) and 21 s (bands at 161 k-points) on 4 vCPUs (AMD EPYC).", "r²SCAN single point with band energies, 3 runs (8 atoms, 400 k-points): from 13 s to 17 s (both of those: bands at 320 k-points) on 16 vCPUs, summing to 43 s.", "BoltzTraP2, band interpolation and Boltzmann transport, 3 runs (8 atoms, 5 bands): from 8 s (65 irreducible k-points) to 11 s (387 irreducible k-points) on 4 vCPUs (AMD EPYC), summing to 27 s.", "Together these used 16 vCPU-minutes."]}}